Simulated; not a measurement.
{"series": "The 180° wall on (11-20), the Y wall, in LiTaO₃, on its own relaxed lattice, with a defect at (0.25, 0.25, 0.25) of the non-polar parent's rhombohedral cell, in a supercell of 220 sites", "what_changes": "the defect", "about": "These values are gathered from the members' own records, and the series may have further members that aren't given here. A pair of members is compared in the methods that have both. The methods disagree on it if two put it in opposite orders, each by more than any stated margin, and it's otherwise too close to tell if one is within that margin. Signs are counted likewise. A percentage is null where the mean size is within the margin. Agreement between methods doesn't show that they're right.", "quantities": [{"quantity": "the defect's binding energy to the wall, in eV", "methods_and_checks": ["Plane-wave PAW DFT at 0 K in the DFT code. The structures are r²SCAN+rVV10's, and the other methods are single points on those, scaled to their own lattices. No measured binding energy was found. In cells of 1.5 to 2.25 times the area, those of 54 cases in wurtzites changed on average by 7% of their mean size (one more took another form), three in PbTiO₃ by 27% and nine in HfO₂ by 23%."], "members": [{"member": "Nb in place of Li, with a charge of +4", "note": "The potential steps by 0.01 V at the wall, and the periodic cell distorts that, which can move this charged defect's energies by about 0.02 eV.", "r²SCAN+rVV10": 0.046, "r²SCAN": 0.046, "PBEsol": 0.036, "LDA": 0.036, "HSE06": 0.047}, {"member": "Ta in place of Li, with a charge of +4", "note": "The potential steps by 0.01 V at the wall, and the periodic cell distorts that, which can move this charged defect's energies by about 0.02 eV.", "r²SCAN+rVV10": 0.042, "r²SCAN": 0.041, "PBEsol": 0.033, "LDA": 0.034, "HSE06": 0.041}, {"member": "a vacancy of Li, with a charge of −1", "r²SCAN+rVV10": 0.065, "r²SCAN": 0.063, "PBEsol": 0.058, "LDA": 0.055, "HSE06": 0.057}], "agreement": {"margin": 0.02, "all methods": {"on_each_member's_sign": {"agree": 3, "disagree": 0}, "on_each_pair's_order": {"agree": 0, "disagree": 0, "too_close_to_tell": 3}}, "r²SCAN against r²SCAN+rVV10": {"on_each_member's_sign": {"agree": 3, "disagree": 0}, "on_each_pair's_order": {"agree": 1, "disagree": 0, "too_close_to_tell": 2}, "mean_difference": -0.001, "mean_absolute_difference_as_percent_of_the_mean_size": 2.0, "mean_absolute_difference_in_changes_between_members_as_percent_of_their_mean_size": null}, "PBEsol against r²SCAN+rVV10": {"on_each_member's_sign": {"agree": 3, "disagree": 0}, "on_each_pair's_order": {"agree": 1, "disagree": 0, "too_close_to_tell": 2}, "mean_difference": -0.00867, "mean_absolute_difference_as_percent_of_the_mean_size": 17.0, "mean_absolute_difference_in_changes_between_members_as_percent_of_their_mean_size": null}, "LDA against r²SCAN+rVV10": {"on_each_member's_sign": {"agree": 3, "disagree": 0}, "on_each_pair's_order": {"agree": 1, "disagree": 0, "too_close_to_tell": 2}, "mean_difference": -0.00933, "mean_absolute_difference_as_percent_of_the_mean_size": 18.3, "mean_absolute_difference_in_changes_between_members_as_percent_of_their_mean_size": null}, "HSE06 against r²SCAN+rVV10": {"on_each_member's_sign": {"agree": 3, "disagree": 0}, "on_each_pair's_order": {"agree": 0, "disagree": 0, "too_close_to_tell": 3}, "mean_difference": -0.00267, "mean_absolute_difference_as_percent_of_the_mean_size": 6.5, "mean_absolute_difference_in_changes_between_members_as_percent_of_their_mean_size": null}}}, {"quantity": "the barrier of the step through the defect, as the mean of its two directions, less the clean wall's, in eV", "methods_and_checks": ["Plane-wave PAW DFT at 0 K in the DFT code. The structures are r²SCAN+rVV10's, and the other methods are single points on those, scaled to their own lattices. These barriers are for a periodic cell, and none has been checked against a measurement. In AlN eight defects' effects on one changed by 100% of their mean size, on average, in a cell of twice the area."], "members": [{"member": "Nb in place of Li, with a charge of +4", "note": "The potential steps by 0.01 V at the wall, and the periodic cell distorts that, which can move this charged defect's energies by about 0.02 eV. Switching carries the defect along, and a wall that leaves it behind wasn't calculated.", "r²SCAN+rVV10": 0.929, "r²SCAN": 0.98, "PBEsol": 0.892, "LDA": 0.817, "HSE06": 1.081}, {"member": "Ta in place of Li, with a charge of +4", "note": "The potential steps by 0.01 V at the wall, and the periodic cell distorts that, which can move this charged defect's energies by about 0.02 eV. Switching carries the defect along, and a wall that leaves it behind wasn't calculated.", "r²SCAN+rVV10": 1.096, "r²SCAN": 1.136, "PBEsol": 1.009, "LDA": 0.952, "HSE06": 1.176}, {"member": "a vacancy of Li, with a charge of −1", "note": "Switching carries the defect along, and a wall that leaves it behind wasn't calculated.", "r²SCAN+rVV10": -0.033, "r²SCAN": -0.028, "PBEsol": -0.025, "LDA": -0.031, "HSE06": -0.022}], "agreement": {"margin": 0.02, "all methods": {"on_each_member's_sign": {"agree": 3, "disagree": 0}, "on_each_pair's_order": {"agree": 3, "disagree": 0}}, "r²SCAN against r²SCAN+rVV10": {"on_each_member's_sign": {"agree": 3, "disagree": 0}, "on_each_pair's_order": {"agree": 3, "disagree": 0}, "mean_difference": 0.032, "mean_absolute_difference_as_percent_of_the_mean_size": 4.7, "mean_absolute_difference_in_changes_between_members_as_percent_of_their_mean_size": 4.1}, "PBEsol against r²SCAN+rVV10": {"on_each_member's_sign": {"agree": 3, "disagree": 0}, "on_each_pair's_order": {"agree": 3, "disagree": 0}, "mean_difference": -0.0387, "mean_absolute_difference_as_percent_of_the_mean_size": 6.4, "mean_absolute_difference_in_changes_between_members_as_percent_of_their_mean_size": 8.4}, "LDA against r²SCAN+rVV10": {"on_each_member's_sign": {"agree": 3, "disagree": 0}, "on_each_pair's_order": {"agree": 3, "disagree": 0}, "mean_difference": -0.0847, "mean_absolute_difference_as_percent_of_the_mean_size": 12.5, "mean_absolute_difference_in_changes_between_members_as_percent_of_their_mean_size": 12.9}, "HSE06 against r²SCAN+rVV10": {"on_each_member's_sign": {"agree": 3, "disagree": 0}, "on_each_pair's_order": {"agree": 3, "disagree": 0}, "mean_difference": 0.081, "mean_absolute_difference_as_percent_of_the_mean_size": 11.8, "mean_absolute_difference_in_changes_between_members_as_percent_of_their_mean_size": 12.5}}}, {"quantity": "the highest climb to pass the defect, in the harder direction, less the clean wall's barrier, in eV", "methods_and_checks": ["Plane-wave PAW DFT at 0 K in the DFT code. The structures are r²SCAN+rVV10's, and the other methods are single points on those, scaled to their own lattices. These barriers are for a periodic cell, and none has been checked against a measurement. In AlN eight defects' effects on one changed by 100% of their mean size, on average, in a cell of twice the area."], "members": [{"member": "Nb in place of Li, with a charge of +4", "note": "The potential steps by 0.01 V at the wall, and the periodic cell distorts that, which can move this charged defect's energies by about 0.02 eV. Switching carries the defect along, and a wall that leaves it behind wasn't calculated.", "r²SCAN+rVV10": 0.983, "r²SCAN": 1.028, "PBEsol": 0.939, "LDA": 0.868, "HSE06": 1.116}, {"member": "Ta in place of Li, with a charge of +4", "note": "The potential steps by 0.01 V at the wall, and the periodic cell distorts that, which can move this charged defect's energies by about 0.02 eV. Switching carries the defect along, and a wall that leaves it behind wasn't calculated.", "r²SCAN+rVV10": 1.156, "r²SCAN": 1.19, "PBEsol": 1.062, "LDA": 1.011, "HSE06": 1.216}, {"member": "a vacancy of Li, with a charge of −1", "note": "Switching carries the defect along, and a wall that leaves it behind wasn't calculated.", "r²SCAN+rVV10": 0.065, "r²SCAN": 0.064, "PBEsol": 0.059, "LDA": 0.055, "HSE06": 0.059}], "agreement": {"margin": 0.02, "all methods": {"on_each_member's_sign": {"agree": 3, "disagree": 0}, "on_each_pair's_order": {"agree": 3, "disagree": 0}}, "r²SCAN against r²SCAN+rVV10": {"on_each_member's_sign": {"agree": 3, "disagree": 0}, "on_each_pair's_order": {"agree": 3, "disagree": 0}, "mean_difference": 0.026, "mean_absolute_difference_as_percent_of_the_mean_size": 3.6, "mean_absolute_difference_in_changes_between_members_as_percent_of_their_mean_size": 4.2}, "PBEsol against r²SCAN+rVV10": {"on_each_member's_sign": {"agree": 3, "disagree": 0}, "on_each_pair's_order": {"agree": 3, "disagree": 0}, "mean_difference": -0.048, "mean_absolute_difference_as_percent_of_the_mean_size": 6.5, "mean_absolute_difference_in_changes_between_members_as_percent_of_their_mean_size": 8.1}, "LDA against r²SCAN+rVV10": {"on_each_member's_sign": {"agree": 3, "disagree": 0}, "on_each_pair's_order": {"agree": 3, "disagree": 0}, "mean_difference": -0.09, "mean_absolute_difference_as_percent_of_the_mean_size": 12.3, "mean_absolute_difference_in_changes_between_members_as_percent_of_their_mean_size": 12.4}, "HSE06 against r²SCAN+rVV10": {"on_each_member's_sign": {"agree": 3, "disagree": 0}, "on_each_pair's_order": {"agree": 3, "disagree": 0}, "mean_difference": 0.0623, "mean_absolute_difference_as_percent_of_the_mean_size": 9.0, "mean_absolute_difference_in_changes_between_members_as_percent_of_their_mean_size": 12.7}}}]}